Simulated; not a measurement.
{"property": "nucleation of a metal on a surface: a small cluster, flat against heaped", "metal": "Co", "atoms": 2, "substrate": "α-cristobalite SiO₂(101) with 4.9 NH₂ per nm²", "series": ["Co clusters on α-cristobalite SiO₂(101) with 4.9 NH₂ per nm², by the number of atoms", "Clusters of 2 atoms on α-cristobalite SiO₂(101) with 4.9 NH₂ per nm², by the metal", "Clusters of 2 Co atoms, by the substrate"], "slab": "The slab was cut from the bulk crystal, with two sheets of tetrahedra. Its lowest layers are held at the bulk's places, and their cut bonds are capped with H. Its top was annealed with the learned potential PET-MAD-S 1.6, and r²SCAN+rVV10 then chose among several forms. Its cell has 120 atoms. Its top sheet keeps the crystal's tilts. So a structure in which the slab's atoms have moved far can count some of that gain as binding.", "method": "Plane-wave PAW DFT, with a dipole correction, a 2×2 k-mesh and 0.03 eV of Gaussian smearing, from which the energies are extrapolated to none. r²SCAN+rVV10 (cutoff 570 eV) chose the structures. PBEsol (510 eV) and rev-vdW-DF2 (510 eV) relaxed those again wherever they give a value, with no wider search. All are on r²SCAN+rVV10's lattice. HSE06+D3(BJ) (510 eV) gives single points on r²SCAN+rVV10's structures. In the DFT code each final energy had a search for lower electronic states with collinear spins, which doesn't try every magnetic order. There is no spin–orbit, zero-point or thermal term, and no vibrations were calculated. The free atom is in each method's lowest state, which needn't be the real atom's.", "search": "The learned potentials PET-MAD-S v1.6.0 and PET-OMat-S v1.0.0 (with D3) and a third one relaxed 350 random, grown and altered starts, and any that split or came within 4.3 Å of its periodic image was dropped. r²SCAN+rVV10 at 450 eV on a 1×1 k-mesh shifted off Γ began to relax 17 of their low structures, and went on with 9, of which 4 had the full settings. A potential also chose some of the relaxations' steps, but every structure here ends on DFT's own forces (at most 0.06 eV/Å, or 0.08 in the other relaxed methods).", "definitions": "A cluster is heaped if an atom sits on top of others, or stands over 1.2 Å above one and clearly further from the slab, so an upright one counts. Any other is called flat, and can be tilted, puckered or even three-dimensional. Either may be a saddle. One under which a bond of the slab has parted counts apart, as reacted. Reactions, alloying and defects weren't searched for. But for their difference, the energies are of the lower of flat and heaped, and a positive binding is a gain.", "known_errors": "This method missed our own marks against measurements. In r²SCAN+rVV10, dimers' binding on metals had a median error of 47% (0.09 eV; always guessing the measured median gives 34%), too strong in 6 of 14, with the right sign in 10 of 11 changes over 0.1 eV. Lone atoms' binding, nearly all on metals, had a median error of 26% (0.53 eV; always guessing the measured median gives 15%), too strong in 21 of 26, with the right sign in 48 of 62 changes over 0.1 eV. Whether the flat cluster of six is the lower gave the observed wetting in 50 of 59 pairs, and wrongly said 'wets' in 9 and 'does not wet' in 0, while guessing that metals alone are wetted gets 50. No nitride, silica or passivated face was among these. A search of twice the effort from another seed, on 25 random pairs of this sort, ended over 0.1 eV lower for 8 of 129 structures and as much higher for 1 (by at most 1.2 eV, or 11% of that one's binding against free atoms). It found 6 forms that the first hadn't, and missed 3. With a denser mesh (and a metal one layer thicker) or a wider sheet, the binding per atom of 12 clusters of four against free atoms moved by at most 0.09 eV (2%). Heaped less flat moved by at most 0.11 eV (10% of its mean size), but for one case whose new search missed the lowest heap, by 2.0 eV.", "doubts": ["Some of these results are doubtful; see the notes after them."], "energies_eV": {"heaped less flat, for the whole cluster (positive if flat is lower)": {"r²SCAN+rVV10": -0.03, "PBEsol": -0.57, "rev-vdW-DF2": -0.38, "HSE06+D3(BJ)": 0.11}, "binding per atom, against lone adatoms": {"r²SCAN+rVV10": 0.37, "PBEsol": 0.22, "rev-vdW-DF2": 0.29, "HSE06+D3(BJ)": 0.48}, "binding of the last atom, against a lone adatom": {"r²SCAN+rVV10": 0.74, "PBEsol": 0.44, "rev-vdW-DF2": 0.58, "HSE06+D3(BJ)": 0.96}, "energy per atom over the bulk metal": {"r²SCAN+rVV10": 3.0, "PBEsol": 3.29, "rev-vdW-DF2": 3.04}, "binding per atom, against free atoms": {"r²SCAN+rVV10": 1.9, "PBEsol": 2.53, "rev-vdW-DF2": 2.13, "HSE06+D3(BJ)": 1.39}}, "agreement_on_the_sign": {"heaped less flat, for the whole cluster (positive if flat is lower)": "the methods disagree", "binding per atom, against lone adatoms": "all 4 methods agree"}, "reacted_over_the_lowest_intact_in_r²SCAN+rVV10_eV": -1.4, "structures_in_r²SCAN+rVV10": {"surface_cell_ang": [[12.86, 0.0], [-2.05, 12.69]], "flat": {"shape": "a line", "raised_atoms": 0, "distances_between_neighbours_ang": [2.24], "each_atom's_nearest_in_the_slab_ang": ["N 2.09", "N 2.13"], "heights_over_the_clean_slab's_highest_atom_but_H_ang": [0.73, 0.98], "largest_move_of_a_slab_atom_but_H_ang": 0.38, "bader_charge_e": 0.01, "atoms'_Hirshfeld_moments_muB": [2.0, 2.0], "moment_of_the_cell_muB": 4.0, "highest_filled_and_lowest_empty_level_on_the_mesh_from_the_vacuum_eV": [-2.58, -1.28], "binding_within_the_cluster_lifted_off_and_frozen_eV": 1.99, "binding_of_that_frozen_cluster_to_the_slab_eV": 1.78, "distance_to_its_periodic_image_ang": 10.8, "atoms_from_its_middle_ang": ["Co 0.21 1.09 -0.13", "Co -0.21 -1.09 0.13"], "nearest_slab_atoms_ang": ["N 1.35 2.49 -1.18", "N -0.53 -3.03 -0.69", "H 2.30 2.48 -0.80", "H 0.12 -3.67 -0.24", "H 1.01 3.45 -1.07", "H -1.49 -3.36 -0.55", "Si -0.22 -2.63 -2.35", "O 1.17 -1.81 -2.36", "Si 1.33 1.92 -2.82", "O -0.17 1.60 -3.32", "H -3.31 -0.12 -0.13", "O -1.49 -1.78 -2.84"]}, "heaped": {"shape": "a line", "raised_atoms": 1, "distances_between_neighbours_ang": [2.17], "each_atom's_nearest_in_the_slab_ang": ["H 2.55", "N 2.03, N 2.06"], "heights_over_the_clean_slab's_highest_atom_but_H_ang": [2.38, 0.43], "largest_move_of_a_slab_atom_but_H_ang": 0.29, "bader_charge_e": -0.05, "atoms'_Hirshfeld_moments_muB": [2.4, 1.7], "moment_of_the_cell_muB": 4.0, "highest_filled_and_lowest_empty_level_on_the_mesh_from_the_vacuum_eV": [-2.82, -1.32], "binding_within_the_cluster_lifted_off_and_frozen_eV": 2.01, "binding_of_that_frozen_cluster_to_the_slab_eV": 1.78, "distance_to_its_periodic_image_ang": 12.1, "atoms_from_its_middle_ang": ["Co 0.48 -0.04 0.97", "Co -0.48 0.04 -0.97"], "nearest_slab_atoms_ang": ["N -1.00 1.96 -1.35", "N -0.60 -1.91 -1.65", "H 0.29 -2.19 -1.24", "H -0.52 2.41 -0.57", "H -2.01 1.98 -1.17", "H -1.32 -2.32 -1.06", "H 2.11 -0.91 -0.79", "Si -0.64 2.60 -2.92", "O 1.81 0.25 -3.31", "O -0.44 1.40 -3.99", "Si -0.74 -2.38 -3.32"]}, "reacted": {"shape": "a line", "distances_between_neighbours_ang": [2.29], "each_atom's_nearest_in_the_slab_ang": ["N 2.09, N 2.17, N 2.18, O 2.39", "H 1.56, N 1.94"], "heights_over_the_clean_slab's_highest_atom_but_H_ang": [-0.38, 0.78], "slab_bonds_parted": {"H–N": 1}, "largest_move_of_a_slab_atom_but_H_ang": 0.43, "bader_charge_e": 1.02, "atoms'_Hirshfeld_moments_muB": [1.9, 2.0], "moment_of_the_cell_muB": 4.0, "highest_filled_and_lowest_empty_level_on_the_mesh_from_the_vacuum_eV": [-2.89, -1.22], "distance_to_its_periodic_image_ang": 11.0, "atoms_from_its_middle_ang": ["Co 0.13 0.98 -0.58", "Co -0.13 -0.98 0.58"], "nearest_slab_atoms_ang": ["H -1.34 -1.29 1.50", "N 1.39 -0.69 -0.60", "N 1.45 2.65 -0.20", "N -1.72 2.14 -0.53", "O -1.28 0.34 -2.40", "H -2.19 1.63 0.21", "H 2.27 -0.50 -0.13", "H 2.30 2.28 0.22", "H 1.02 3.26 0.48", "Si -2.13 1.69 -2.15", "H -1.74 3.13 -0.31", "Si 1.72 3.40 -1.75", "O 1.91 2.22 -2.83", "Si 1.53 -1.43 -2.11", "O -2.40 -1.98 -1.67", "O 0.06 -1.89 -2.65"]}}, "states_in_HSE06+D3(BJ)": {"flat": {"moment_of_the_cell_muB": 4.0, "highest_filled_and_lowest_empty_level_on_the_mesh_from_the_vacuum_eV": [-3.17, -1.2]}, "heaped": {"moment_of_the_cell_muB": 4.0, "highest_filled_and_lowest_empty_level_on_the_mesh_from_the_vacuum_eV": [-3.56, -1.21]}, "clean slab": {"band_edges_from_the_vacuum_on_a_2x2_mesh_through_Gamma_eV": [-6.7, -0.61]}, "D3's_part_of_heaped_less_flat_which_can_jump_with_coordination_eV": 0.1}, "lone_adatom": {"binding_against_the_free_atom_eV": {"r²SCAN+rVV10": 1.52, "PBEsol": 2.31, "rev-vdW-DF2": 1.84, "HSE06+D3(BJ)": 0.91}, "in_r²SCAN+rVV10": {"each_atom's_nearest_in_the_slab_ang": ["N 1.92, N 1.93"], "heights_over_the_clean_slab's_highest_atom_but_H_ang": [0.07], "largest_move_of_a_slab_atom_but_H_ang": 0.41, "bader_charge_e": 0.11, "atoms'_Hirshfeld_moments_muB": [1.2], "moment_of_the_cell_muB": 1.0, "highest_filled_and_lowest_empty_level_on_the_mesh_from_the_vacuum_eV": [-2.47, -0.98]}}, "free_atom's_unpaired_electrons": {"r²SCAN+rVV10": 3.0, "PBEsol": 3.0, "rev-vdW-DF2": 3.0, "HSE06+D3(BJ)": 3.0}, "bulk_metal_cohesive_energy_eV": {"r²SCAN+rVV10": 4.89, "PBEsol": 5.82, "rev-vdW-DF2": 5.17}, "fcc_Co_over_the_hcp_that_is_the_reference_eV": {"r²SCAN+rVV10": -0.04, "PBEsol": 0.02, "rev-vdW-DF2": 0.02}, "clean_slab_in_r²SCAN+rVV10": {"band_edges_from_the_vacuum_on_a_2x2_mesh_through_Gamma_eV": [-5.94, -0.5]}, "notes_on_the_results": {"doubts": ["Under the flat cluster, a slab atom over 4.5 Å away moved by 1.1 Å, so its energy may include a change of the surface itself.", "With 2 Co a reacted structure lies lower in r²SCAN+rVV10, so the intact ones that the energies use are only metastable."]}, "run_times": ["relaxations with a learned potential, and not DFT, 6 runs (121 to 122 atoms): 1 to 13 s each on one shared H100.", "search for a cluster's structures on the learned potential PET-MAD-S v1.6.0, 2 runs (121 to 122 atoms): 466 to 615 s each on 8 vCPUs (Intel Xeon).", "search for a cluster's structures on the learned potential PET-OMat-S v1.0.0, 2 runs (121 to 122 atoms): 512 to 958 s each on 8 vCPUs (AMD EPYC, Intel Xeon).", "r²SCAN+rVV10 points of a first look at a cluster, in the DFT code, 15 runs (121 to 122 atoms): 251 to 1,547 s each on 8 vCPUs (AMD EPYC, AMD EPYC 9755, Intel Xeon).", "r²SCAN+rVV10 points of a first look at a cluster (first steps chosen on PET-MAD-S v1.6.0, corrected to them), in the DFT code, 4 runs (121 to 122 atoms): 215 to 388 s each on 8 vCPUs (AMD EPYC 9755).", "r²SCAN+rVV10 points of a first look at a cluster (first steps chosen on PET-OMat-S v1.0.0, corrected to them), in the DFT code, 6 runs (121 to 122 atoms): 347 to 477 s each on 8 vCPUs (AMD EPYC, AMD EPYC 9755, Intel Xeon).", "r²SCAN+rVV10 points that relax a cluster, in the DFT code, 9 runs (121 to 122 atoms): 171 to 832 s each on 8 vCPUs (AMD EPYC, Intel Xeon).", "r²SCAN+rVV10 points that relax a cluster (first steps chosen on PET-OMat-S v1.0.0, corrected to them), in the DFT code, 3 runs (121 to 122 atoms): 269 to 1,695 s each on 8 vCPUs (AMD EPYC, Intel Xeon).", "r²SCAN+rVV10 points that relax a cluster (first steps chosen on PET-MAD-S v1.6.0, corrected to them), in the DFT code (122 atoms): 1,265 s on 8 vCPUs (Intel Xeon).", "r²SCAN+rVV10 points that relax a cluster, with the search for lower states, in the DFT code, 5 runs (121 to 122 atoms): 486 to 2,285 s each on 16 vCPUs (Intel Xeon).", "r²SCAN+rVV10 points that relax a cluster, with the search for lower states (first steps chosen on PET-MAD-S v1.6.0, corrected to them), in the DFT code (122 atoms): 605 s on 16 vCPUs (Intel Xeon).", "PBEsol points that relax a cluster, with the search for lower states, in the DFT code, 3 runs (121 to 122 atoms): 321 to 521 s each on 16 vCPUs (AMD EPYC, Intel Xeon).", "rev-vdW-DF2 points that relax a cluster, with the search for lower states, in the DFT code, 3 runs (121 to 122 atoms): 239 to 689 s each on 16 vCPUs (AMD EPYC, Intel Xeon).", "HSE06+D3(BJ) single point of a cluster on its slab, with the search for lower states, in the DFT code, 3 runs (121 to 122 atoms): 3,339 to 6,270 s each on 32 vCPUs (AMD EPYC, Intel Xeon).", "r²SCAN+rVV10 single points of a cluster lifted off its slab, with the search for lower states, in the DFT code, 2 runs (2 atoms): 380 to 405 s each on 8 vCPUs (Intel Xeon).", "r²SCAN+rVV10 relaxation of a clean slab (120 atoms): 215 s on 16 vCPUs (AMD EPYC).", "test of whether clusters break a slab's bonds, on the learned potential PET-MAD-S v1.6.0 (124 atoms): 509 s on 4 vCPUs (AMD EPYC).", "test of whether clusters break a slab's bonds, on the learned potential PET-OMat-S v1.0.0 (124 atoms): 398 s on 4 vCPUs (AMD EPYC).", "drawing of a cluster's random starts, 14 runs (121 to 126 atoms): 2 to 5 s each on 4 vCPUs (AMD EPYC, Intel Xeon).", "PBEsol relaxation of a clean slab, 2 runs (120 atoms): 214 to 246 s each on 16 vCPUs (Intel Xeon).", "rev-vdW-DF2 relaxation of a clean slab, 2 runs (120 atoms): 66 to 260 s each on 16 vCPUs (AMD EPYC, Intel Xeon).", "r²SCAN+rVV10 single point of a clean slab, with the search for lower states, in the DFT code (120 atoms): 260 s on 16 vCPUs (Intel Xeon).", "r²SCAN+rVV10 states of a free atom in the DFT code (1 atoms): 275 s on 8 vCPUs (AMD EPYC).", "r²SCAN+rVV10 relaxation of a bulk metal in the DFT code, 2 runs (1 to 2 atoms): 14 to 17 s each on 8 vCPUs (AMD EPYC).", "r²SCAN+rVV10 single point of a clean slab, for its band edges, in the DFT code (120 atoms): 12 s on 32 vCPUs (AMD EPYC).", "PBEsol single point of a clean slab, with the search for lower states, in the DFT code (120 atoms): 73 s on 16 vCPUs (AMD EPYC).", "PBEsol states of a free atom in the DFT code (1 atoms): 52 s on 8 vCPUs (AMD EPYC).", "PBEsol relaxation of a bulk metal in the DFT code, 2 runs (1 to 2 atoms): 7 to 13 s each on 8 vCPUs (AMD EPYC).", "rev-vdW-DF2 single point of a clean slab, with the search for lower states, in the DFT code (120 atoms): 179 s on 16 vCPUs (Intel Xeon).", "rev-vdW-DF2 states of a free atom in the DFT code (1 atoms): 67 s on 8 vCPUs (AMD EPYC).", "rev-vdW-DF2 relaxation of a bulk metal in the DFT code, 2 runs (1 to 2 atoms): 10 to 15 s each on 8 vCPUs (AMD EPYC).", "HSE06+D3(BJ) single point of a clean slab, with the search for lower states, in the DFT code (120 atoms): 1,652 s on 32 vCPUs (AMD EPYC 9755).", "HSE06+D3(BJ) states of a free atom in the DFT code (1 atoms): 136 s on 8 vCPUs (AMD EPYC).", "HSE06+D3(BJ) single point of a clean slab, for its band edges, in the DFT code (120 atoms): 156 s on 32 vCPUs (AMD EPYC 9755)."]}